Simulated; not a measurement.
{"step": "SiICH2CHCH2* → SiCH2CHCH2* + I*", "face": "CoSi₂(111)", "method": "r²SCAN+rVV10 single points in two plane-wave PAW programs, our DFT code and VASP 6.6.1 (at 600 eV, mostly on its GW or hard potentials, with real-space projectors and from a rough start in RPBE), on a saddle and the minima on its two sides, as rev-vdW-DF2 made them from a learned potential's path. They share the slab of 108 atoms, the k-mesh and the smearing. Both values are without spin, so that they can be compared. rev-vdW-DF2 found no moment at the saddle, though r²SCAN may have a lower, magnetic state. The minima needn't be the lowest states of the reactants and products, and a star marks what is adsorbed. This tests the programs, and says nothing of the functional's own error.", "bonded": {"before": "Si to 1 Co and 2 Si; I to 1 Co and 2 Si", "top": "C to 1 Si; Si to 1 Co and 2 Si; I to 1 Co and 1 Si", "after": "C to 1 Si; Si to 1 Co and 2 Si; I to 1 Co and 2 Si"}, "top_above_the_minimum_before_it_eV": {"our DFT code": 0.151, "VASP": 0.143, "difference": "0.008 eV, 5.4% of their mean size"}, "top_above_the_minimum_after_it_eV": {"our DFT code": 0.03, "VASP": 0.032, "difference": "0.002 eV, of values near zero"}, "run_times": ["r²SCAN+rVV10 single point on a slab in our DFT code, with a search for lower electronic states, 3 runs (118 atoms): 139 to 204 s each on 16 vCPUs (AMD EPYC)."]}